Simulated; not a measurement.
{"film": "amorphous In–Ga oxide (In:Ga = 2:1)", "defect": "one added Cl", "series": "Added Cl atoms in amorphous In–Ga oxide (In:Ga = 2:1), from site to site", "method": "Plane-wave PAW DFT in our DFT code, at the one k-point (¼, ¼, ¼) and at the film's own fixed lattice. r²SCAN found the structures, with the middle of a smooth cutoff at 330 eV in the searches and then at 540 eV. HSE06, DD-PBE0 and HISS are single points at those structures, at 510 eV. DD-PBE0 has 1/ε∞ = 0.259 of exact exchange, by the film's calculated ε∞, and HISS is a double range-separated hybrid. An even number of electrons was relaxed without spin, and then tested for a lower magnetic state in r²SCAN, but not in the hybrids. \"HSE06, relaxed\" is no single point, but has each structure converged again in HSE06. At each charge DFT relaxed starting structures about the site. Where a first round of those gave a form of the wanted sort, with an even number of electrons, a learned potential proposed more. The lowest form of that sort was taken, which needn't be the lowest in the cell. Where hops were searched, it then settled, step by step, into any lower minimum that it reaches with its charge kept, either over less than 0.2 eV or, if that minimum is no hop away, by a way no higher than its lowest hop. The film wasn't annealed about it. Only the ion Cl⁻ was searched, between the film's atoms or in the place of an O that it pushes out. The first starts lay within about 3.5 Å of the chosen O, and were followed wherever they relaxed to. A hop moves the defect by over 1.5 Å, or changes which anions are bonded to each other. It keeps its charge all the way, and in r²SCAN has a barrier back of at least 0.15 eV. Ways on which the charge leaves for a band weren't aimed at, and don't count. A move of under 2.5 Å counts only if the ion both loses a metal and gains one. Changing places with an O was hardly searched. A hop may only cross the void that it's in, and leaving that can take several times as much, so the lowest doesn't show how mobile it is. A hop's barrier is r²SCAN's highest saddle over the start, with no zero-point energy or correction for images. Where it has several, those within 0.1 eV of that one were tested too, and some lower ones, as where its prefactor is large. Its rate adds the waiting time over any of them that lengthens the wait by a quarter or more in some method. An untested one may still be the slowest. A rate is along that one way, and counts no time in any minimum but the start. A hop's end may fall further. A single hop may be undone, so these aren't the activation energies of diffusion. Climbing-image nudged elastic bands (NEBs) ran towards the likeliest neighbouring minima. A saddle was sought at each hump, and any that converged was relaxed down both sides, until saddles, or NEBs with no hump, joined the two ends, or a few rounds had run. The lowest hops found are given, with each sort of end in turn. Rates are from harmonic transition-state theory with quantum modes and no thermal expansion, times Skodje and Truhlar's tunnelling factor for a parabolic barrier. A prefactor is one saddle's rate divided by exp(−barrier/kT), so it includes the zero-point energy, which the barrier leaves out. Every method's rate has r²SCAN's prefactor, in which any other mode within 15 cm⁻¹ of zero counts as 15. The modes are the whole cell's, at the lower cutoff. Structures and charges are r²SCAN's. A way that was still unjoined after a few rounds of NEBs was dropped, unless those put it under every joined hop, in which case more were run. In, Ga and Zn count as bonded to O, F or N within 2.65, 2.35 and 2.5 Å, and to Cl within 0.35 more. Two anions are bonded within 2.1 Å, or 2.3 with Cl. A metal's count of O leaves out an added O₂. Its bond to O is broken or made if it passes that length by 0.15 Å on both sides.", "film's_making": "The film is modelled by 8 cubic, periodic and stoichiometric cells of 180 atoms, with no surface and no hydrogen of their own. A learned potential cooled each from a melt, at 10 K/ps from 1,900 to 700 K, at no pressure. r²SCAN relaxed the cells to zero pressure, though a cube keeps a shear stress of about 1 GPa, and aged them: it put a vacancy (neutral, and +2) or a proton at each O, or a hydride beside each metal atom, relaxed, undid that and relaxed again, and kept any form that was over 0.04 eV lower with no O–O or metal–metal bond. A wider search can still find lower ones. A sputtered or ALD film isn't made so, and its structure may differ.", "known_errors": "At 14 sites of seven such defects in two compositions, r²SCAN's search was repeated with about twice the starts and paths. Two, of F and Cl in an O's place, found lower starts and hadn't ended. Of the others' 14 lowest barriers, eight stayed within 0.05 eV, and six fell, by 3 to 23%, so a lower hop is often missed. Converged again in cells four times as large, in r²SCAN at the lower cutoff, 13 barriers moved by 0.06 eV (root mean square; 4% of their mean), and one of them by about 20%. Another, which moves 26 atoms, didn't converge there. At the same structures, 94 r²SCAN barriers, none of them O₂'s, differed in VASP by 0.05 eV (root mean square; 4% of their mean), and the oxide ion's by 9%. Against the RPA at the same structures, 131 barriers of F, Cl, N₂ and the oxide ion differed by 8% in r²SCAN, 4% in HSE06, 5% in DD-PBE0 and 14% in HISS (root mean squares, over their mean of 1.3 eV). These defects' prefactors weren't tested, and nor was the harmonic approximation.", "lab_check": "We know of no measured barrier or rate that is surely this defect's, so these values are unchecked.", "cell": {"atoms": "In48 Ga24 O108", "side_Å": 13.21, "film's_density_g/cm³": 6.44}, "site": "cell 7, site 164, an O that was chosen at random, apart from its cell's others", "charges": [{"charge": "−1", "start": {"it_is": "a chloride ion", "its_anions": [{"atom": "Cl", "its_metals_(and_how_many_O_each_has)": "Ga at 2.28 Å (4 O), In at 2.78 Å (6 O), In at 2.86 Å (4 O)", "Bader_charge_e": -0.67}]}, "search": "42 relaxations at neighbouring places, 41 NEBs and 31 saddles, some of which may be the same", "hops": [{"hop": "Cl moves to another place", "its_move_Å": 2.69, "its_metals": {"kept": "In", "lost": "InGa", "gained": "In"}, "saddles_on_the_way": 7, "film's_change": {"furthest_move": "Cl by 2.69 Å", "move_over_0.5_Å": "1 Cl, 26 O, 5 In and 4 Ga", "bonds_broken": "12 In–O and 3 Ga–O", "bonds_made": "11 In–O and 5 Ga–O"}, "saddle": {"its_unstable_mode_moves_most": "O", "its_anions": [{"atom": "Cl", "its_metals_(and_how_many_O_each_has)": "In at 2.47 Å (4 O), In at 2.80 Å (6 O)", "Bader_charge_e": -0.69}], "moving_O's_metals": "In at 2.01 Å (6 O), In at 2.02 Å (6 O), In at 2.43 Å (7 O)", "atoms_within_3.5_Å_of_the_moving_O_xyz": "O 0.00 0.00 0.00; In -1.14 1.59 -0.45; In 1.48 -1.37 0.11; In -1.92 -1.38 0.54; O -1.87 0.49 1.62; Ga 1.14 1.54 1.82; O 1.36 -0.26 2.25; O -0.27 -2.71 0.04; O -2.58 -0.20 -1.11; O 0.28 2.84 0.77; Cl 2.51 0.73 -1.42; O 1.60 -2.21 -1.95; In -0.74 -0.24 3.28; O -0.41 2.52 -2.28", "imaginary_wavenumber_cm⁻¹": 135}, "end": {"it_is": "a chloride ion", "its_anions": [{"atom": "Cl", "its_metals_(and_how_many_O_each_has)": "In at 2.49 Å (4 O), In at 2.68 Å (6 O)", "Bader_charge_e": -0.68}]}, "end_over_the_start_eV": {"r²SCAN": 1.57, "HSE06": 1.23, "DD-PBE0": 1.2, "HISS": 0.69, "HSE06, relaxed": 1.23}, "barrier_eV": {"r²SCAN": 1.77, "HSE06": 1.5, "DD-PBE0": 1.47, "HISS": 1.02, "HSE06, relaxed": 1.52}, "barrier's_range_across_methods": {"eV": 0.75, "percent_of_their_mean": 52}, "zero-point_change_eV": 0.13, "other_saddles_that_slow_it": [{"over_r²SCAN's_highest_eV": {"r²SCAN": -0.06, "HSE06": -0.07, "DD-PBE0": -0.07, "HISS": -0.07}, "imaginary_wavenumber_cm⁻¹": 38, "zero-point_change_eV": 0.14, "prefactor_THz": {"100 °C": 0.032, "250 °C": 0.07, "400 °C": 0.097}}], "rates": {"100 °C": {"prefactor_THz": 0.032, "log10_of_the_rate_per_second": {"r²SCAN": -13.5, "HSE06": -9.8, "DD-PBE0": -9.4, "HISS": -3.3, "HSE06, relaxed": -10.1}, "range_in_decades": 10.2}, "250 °C": {"prefactor_THz": 0.068, "log10_of_the_rate_per_second": {"r²SCAN": -6.3, "HSE06": -3.7, "DD-PBE0": -3.4, "HISS": 0.9, "HSE06, relaxed": -3.9}, "range_in_decades": 7.3}, "400 °C": {"prefactor_THz": 0.094, "log10_of_the_rate_per_second": {"r²SCAN": -2.4, "HSE06": -0.4, "DD-PBE0": -0.1, "HISS": 3.2, "HSE06, relaxed": -0.5}, "range_in_decades": 5.6}}, "notes": ["Its rates count the other saddle given too, while the barrier and the prefactor beside them are those of r²SCAN's highest alone. A height over it is from single points at both saddles, as the search left them, with spin tested only at a narrow gap. Relaxed HSE06 takes HSE06's.", "Much of the cell rearranges on the way, so its barrier and prefactor may depend strongly on the cell's size."]}, {"hop": "Cl moves to another place", "its_move_Å": 2.15, "its_metals": {"kept": "In2", "lost": "Ga", "gained": "In"}, "saddles_on_the_way": 2, "film's_change": {"furthest_move": "Cl by 2.15 Å", "move_over_0.5_Å": "1 Cl, 9 O and 4 In", "bonds_broken": "7 In–O", "bonds_made": "7 In–O and 3 Ga–O"}, "saddle": {"its_unstable_mode_moves_most": "O", "its_anions": [{"atom": "Cl", "its_metals_(and_how_many_O_each_has)": "In at 2.47 Å (4 O), In at 2.48 Å (4 O), In at 2.77 Å (6 O)", "Bader_charge_e": -0.58}], "moving_O's_metals": "Ga at 1.83 Å (4 O), In at 2.22 Å (6 O)", "atoms_within_3.5_Å_of_the_moving_O_xyz": "O 0.00 0.00 0.00; Ga 0.54 0.71 -1.60; In -0.79 -1.98 0.61; O -0.60 1.86 1.79; In 0.65 0.26 2.59; O 1.39 2.29 -0.99; Ga 0.87 2.64 0.70; O 2.00 -0.35 -2.06; O -2.66 -0.91 0.71; In -2.42 1.49 0.68; In 2.45 -1.72 -0.47; O 1.18 -2.71 0.76; O -0.85 -1.20 2.79; O -0.70 -2.81 -1.31; O -0.45 1.49 -2.99; O 2.03 2.02 1.97", "imaginary_wavenumber_cm⁻¹": 85}, "end": {"it_is": "a chloride ion", "its_anions": [{"atom": "Cl", "its_metals_(and_how_many_O_each_has)": "In at 2.48 Å (5 O), In at 2.50 Å (5 O), In at 2.74 Å (6 O)", "Bader_charge_e": -0.59}]}, "end_over_the_start_eV": {"r²SCAN": 1.59, "HSE06": 1.6, "DD-PBE0": 1.59, "HISS": 1.55, "HSE06, relaxed": 1.6}, "barrier_eV": {"r²SCAN": 1.82, "HSE06": 1.82, "DD-PBE0": 1.82, "HISS": 1.82, "HSE06, relaxed": 1.83}, "barrier's_range_across_methods": {"eV": 0.01, "percent_of_their_mean": 1}, "zero-point_change_eV": 0.02, "rates": {"100 °C": {"prefactor_THz": 1.9, "log10_of_the_rate_per_second": {"r²SCAN": -12.2, "HSE06": -12.3, "DD-PBE0": -12.2, "HISS": -12.3, "HSE06, relaxed": -12.4}, "range_in_decades": 0.1}, "250 °C": {"prefactor_THz": 2.2, "log10_of_the_rate_per_second": {"r²SCAN": -5.2, "HSE06": -5.2, "DD-PBE0": -5.2, "HISS": -5.2, "HSE06, relaxed": -5.3}, "range_in_decades": 0.1}, "400 °C": {"prefactor_THz": 2.4, "log10_of_the_rate_per_second": {"r²SCAN": -1.2, "HSE06": -1.2, "DD-PBE0": -1.2, "HISS": -1.2, "HSE06, relaxed": -1.3}, "range_in_decades": 0.1}}, "notes": ["Much of the cell rearranges on the way, so its barrier and prefactor may depend strongly on the cell's size."]}], "barriers_of_the_other_hops_that_were_found,_in_r²SCAN_at_the_lower_cutoff_eV": [2.14, 2.64, 2.94], "notes": ["While its hops were searched, it settled 0.17 eV under the first search's lowest form, in r²SCAN, and they start from there."]}], "note_on_the_runs": "A run of rough relaxations has up to four, with the time of all and the steps of the longest.", "run_times": ["rough r²SCAN relaxations of a search, in our DFT code, 12 runs (181 atoms): 203 to 1,400 s each on 4 vCPUs (AMD EPYC, Intel Xeon).", "rough r²SCAN bands, with their saddles and descents, in our DFT code, 41 runs (181 atoms): 358 to 9,241 s each on 4 vCPUs (AMD EPYC, Intel Xeon).", "r²SCAN saddle search and single point, in our DFT code, 2 runs (181 atoms): 412 to 996 s each on 8 vCPUs (Intel Xeon).", "single points in HSE06, DD-PBE0, HISS, with the search for lower states, in our DFT code, 4 runs (181 atoms): 41 to 69 s each on one H100.", "HSE06 saddle search and single point, in our DFT code, 2 runs (181 atoms): 29 to 33 s each on one H100.", "r²SCAN relaxation and single point, in our DFT code, 2 runs (181 atoms): 334 to 856 s each on 8 vCPUs (Intel Xeon).", "HSE06 relaxation and single point, in our DFT code, 2 runs (181 atoms): 24 to 31 s each on one H100.", "the whole cell's rough r²SCAN force constants, by finite differences, in our DFT code, 4 runs (181 atoms): 215 to 279 s each on one H100.", "single points in r²SCAN, HSE06, DD-PBE0, HISS, with the search for lower states, in our DFT code, 2 runs (181 atoms): 42 to 74 s each on one H100."]}